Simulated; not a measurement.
{"formula": "ScZr2Rh9", "space_group": "P4/mmm", "property": "plasma frequency and Fermi velocity", "method": {"name": "r²SCAN", "program": "The DFT code and BoltzTraP2 26.3.1", "known_error": "In our tests on 28 metals, its plasma frequencies missed the measured ones by 13% in the median and were mostly too high, most of all in the magnets Fe and FeSn, at 1.7 and 2.6 times the measured."}, "notes": ["BoltzTraP2 interpolated the bands from 4908 irreducible k-points. The sums over the Fermi surface are at 300 K, without spin–orbit coupling. The plasma frequency is Drude's, unscreened. All electrons are taken to have one mean free path λ, which isn't calculated. Correlations that make electrons heavier are left out."], "values": {"plasma_frequency_eV": 5.63, "rms_fermi_velocity_1e5_m_per_s": 4.6, "resistivity_times_mean_free_path_1e-16_ohm_m2": 7.78, "lowest_plasma_frequency_eV": 5.42, "highest_plasma_frequency_eV": 5.73, "resistivity_times_mean_free_path_along_best_axis_1e-16_ohm_m2": 7.42, "resistivity_times_mean_free_path_along_worst_axis_1e-16_ohm_m2": 8.63}, "structure": {"cell": {"a": 3.92, "c": 11.747}, "sites": [["Sc", "1a", 0, 0, 0], ["Zr", "2g", 0, 0, 0.3318], ["Rh", "1c", 0.5, 0.5, 0], ["Rh", "2e", 0, 0.5, 0.5], ["Rh", "2h", 0.5, 0.5, 0.333], ["Rh", "4i", 0, 0.5, 0.1653]], "relaxed_in": "r²SCAN", "starting_structure": "a guess, made by putting other elements into another crystal's structure, and relaxing or resizing it with learned potentials"}, "ground_state": {"method": "r²SCAN", "program": "dft", "energy_above_hull_meV_per_atom": 2, "magnetic_order": "none"}, "notes_on_the_results": {"notes": ["The plasma frequency is 5.73 eV in the ab plane and 5.42 along c, with a root mean square of 5.63. On their own k-mesh, these sums have 0.86 states per eV and atom at the Fermi level.", "The resistivity times λ is 7.42 × 10⁻¹⁶ Ω m² in the ab plane and 8.63 along c, with a harmonic mean of 7.78."]}, "run_times": {"this_property": ["r²SCAN single point with band energies (12 atoms, 256 k-points, bands at 56 k-points): 22 s on 4 vCPUs (AMD EPYC).", "r²SCAN single point with band energies, 17 runs (12 atoms, 256 k-points): from 13 s (bands at 300 k-points) to 36 s (bands at 760 k-points) on 16 vCPUs (AMD EPYC), summing to 7.0 min.", "BoltzTraP2, band interpolation and Boltzmann transport, 5 runs (12 atoms, 15 bands): from 5 s (56 irreducible k-points) to 26 s (1,800 irreducible k-points) on 4 vCPUs (Intel Xeon), summing to 54 s.", "BoltzTraP2, band interpolation and Boltzmann transport (12 atoms, 15 bands, 4,908 irreducible k-points): 2.2 min on 32 vCPUs (AMD EPYC).", "Together these used 3.1 vCPU-hours."]}}